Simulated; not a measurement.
{"formula": "K3Cm(AsO4)2", "space_group": "P2_1/m", "property": "magnetic ground state among collinear orders", "method": {"name": "r²SCAN", "program": "dft", "known_error": "On compounds of Ce, Yb and the actinides in our tests, it told rightly whether a magnet has a net moment or is an antiferromagnet in 29 of 41, and gave moments to 30 of 43 that have no magnetic order."}, "notes": ["The moments are spins alone, and a site's is that within a sphere whose radius is about 0.4 of its atom's shortest bond.", "The values with spin–orbit coupling rest on a further run, with no atom moved and the spins started along c. All the others leave it out.", "Nearly all the compounds of Cm from which the hull is built are copies of like elements' compounds, so a missing competing phase is likelier than usual.", "The gap in r²SCAN is typically 20 to 30% too narrow, by our tests.", "With spin–orbit coupling a gap in r²SCAN is usually too narrow, so it needn't be nearer the real one than the gap without."], "caution": "Some of these results are doubtful; see the notes after them.", "structure": {"cell": {"a": 7.557, "b": 5.883, "c": 9.827, "beta": 91.18}, "sites": [["K", "2e", 0.0069, 0.25, 0.1931], ["K", "2e", 0.3055, 0.25, 0.9166], ["K", "2e", 0.8647, 0.25, 0.5895], ["Cm", "2e", 0.5082, 0.25, 0.2882], ["As", "2e", 0.3106, 0.25, 0.5735], ["As", "2e", 0.7402, 0.25, 0.9139], ["O", "2e", 0.2085, 0.25, 0.4183], ["O", "2e", 0.5286, 0.25, 0.5395], ["O", "2e", 0.6795, 0.25, 0.0788], ["O", "2e", 0.9595, 0.25, 0.8974], ["O", "4f", 0.2537, 0.0169, 0.6639], ["O", "4f", 0.3466, 0.5157, 0.1629]], "relaxed_in": "r²SCAN", "starting_structure": "a guess, made by putting other elements into another crystal's structure, with its cell estimated from like compounds, by learned potentials and a fit to DFT's volumes"}, "values": {"magnetic_order": "antiferromagnetic", "kind_of_order_is_decided_in_this_method": false, "net_moment_μB_per_formula_unit": 0.0, "site_moments_μB": {"Cm": [6.4, -6.4]}, "with_spin_orbit": {"sizes_of_spin_moments_μB": {"Cm": 6.23}}, "without_it_on_the_same_k_points": {"sizes_of_spin_moments_μB": {"Cm": 6.4}}, "list_of_orders": [{"order": "spins opposed in half of the Cm–Cm pairs at 5.10 Å, half at 6.38 Å and none at 7.56 Å", "energy_meV_per_magnetic_atom": -0.5}, {"order": "spins opposed in half of the Cm–Cm pairs at 5.10 Å, half at 6.38 Å and all at 7.56 Å", "energy_meV_per_magnetic_atom": -0.4}, {"order": "the ground state's order (spins opposed in all of the Cm–Cm pairs at 5.10 Å, all at 6.38 Å and none at 7.56 Å)", "energy_meV_per_magnetic_atom": -0.4}, {"order": "spins opposed in all of the Cm–Cm pairs at 5.10 Å, all at 6.38 Å and all at 7.56 Å", "energy_meV_per_magnetic_atom": -0.4}, {"order": "parallel spins", "energy_meV_per_magnetic_atom": 0}]}, "ground_state": {"method": "r²SCAN", "program": "dft", "energy_above_hull_meV_per_atom": 0}, "notes_on_the_results": {"notes": ["By their coarse meshes of k-points, the list's energies can be several meV off.", "The lowest orders that were compared lie within 1 meV per magnetic atom of each other, so in this method the crystal would order only below about 10 K, if at all, unless other pairs of spins couple more strongly.", "The magnetic order is undecided, since the lowest states are too close to rank with confidence. One of them has a net moment of 7.0 μB per formula unit, and the values are for another. Spins are opposed in all of the Cm–Cm pairs at 5.10 Å and in none at 5.88 Å. The spins form alternating (001) layers, 4.2 to 5.7 Å apart.", "This is the lowest state found from ten collinear starts. The list's distances and energies, per Cm, are from rougher runs with fewer k-points, on the structure relaxed from parallel spins. With the full k-points, and relaxed only where that promised a gain, this state lies 0.4 meV per Cm below parallel spins. Relaxing this order promised next to no gain, so its structure is the one to which the parallel start relaxed. The order that is lowest in the list has no final run to set against this one, so the pattern of the opposed spins is in doubt. The gap depends on the order: in r²SCAN and on the same k-points, another state, with a net moment of 7.0 μB per formula unit, has a gap that is 0.11 eV narrower. The list leaves out further states, from −0.4 up."]}}